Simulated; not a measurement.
{"series": "Adsorption of oxidants on hydroxylated bixbyite In₂O₃(111), with 3.4 bridging OH per nm²", "what_changes": "the oxidant", "about": "These values are gathered from the members' own records, and the series may have further members that aren't given here. A pair of members is compared in the methods that have both. The methods disagree on it if two put it in opposite orders, each by more than any stated margin, and it's otherwise too close to tell if one is within that margin. Signs are counted likewise. A percentage is null where the mean size is within the margin. Agreement between methods doesn't show that they're right.", "quantities": [{"quantity": "adsorption energy, in eV", "methods_and_checks": ["Plane-wave PAW DFT, with one adsorbate in a periodic slab's cell. A learned potential proposed the poses, r²SCAN+rVV10 relaxed the best, and the other functionals took its lowest structure, which they relaxed again on metals and left as it was elsewhere, so another form may be lower in them. Each value is for the lowest structure found in which the adsorbate stays whole, counted from the clean slab and the free adsorbate, and is negative for binding. A member that reacted in every start, or in effect in its lowest structure, is missing. Reactions weren't searched for and no barrier was calculated, so a member with no remark on a lower product may be only metastable too. Members can also differ in their cell, as each one's coverage shows, and unlike surfaces in their slab's thickness and in how fully they're ended."], "members": [{"member": "H2O", "note": "0.6 per nm²; O bonded to the surface's In at 2.26 Å, hydrogen-bonded; its class is unchecked against measurements", "r²SCAN+rVV10": -1.15, "rev-vdW-DF2": -0.98, "RPBE-D3": -0.84, "HSE06-D3": -1.07, "ωB97M-V": -1.07}, {"member": "H2O2", "note": "0.6 per nm²; O bonded to the surface's In at 2.27 Å, hydrogen-bonded; its class is unchecked against measurements", "r²SCAN+rVV10": -1.52, "rev-vdW-DF2": -1.32, "RPBE-D3": -1.12, "HSE06-D3": -1.41, "ωB97M-V": -1.39}, {"member": "O2", "note": "0.6 per nm²; no bond to the surface; its class is unchecked against measurements", "r²SCAN+rVV10": -0.24, "rev-vdW-DF2": -0.15, "RPBE-D3": -0.14, "HSE06-D3": -0.15, "ωB97M-V": -0.2}, {"member": "O3", "note": "0.6 per nm²; O bonded to the surface's In at 2.40 Å; its class is unchecked against measurements", "r²SCAN+rVV10": -0.84, "rev-vdW-DF2": -0.67, "RPBE-D3": -0.46, "HSE06-D3": -0.33, "ωB97M-V": -0.3}, {"member": "N2O", "note": "0.6 per nm²; O partly bonded to the surface's In at 2.74 Å; its class is unchecked against measurements", "r²SCAN+rVV10": -0.42, "rev-vdW-DF2": -0.29, "RPBE-D3": -0.27, "HSE06-D3": -0.38, "ωB97M-V": -0.43}, {"member": "CO2", "note": "0.6 per nm²; C bonded to the surface's O at 1.40 Å, with 1 In–O bond of the slab opened; its class is unchecked against measurements", "r²SCAN+rVV10": -1.01, "rev-vdW-DF2": -0.61, "RPBE-D3": -0.23, "HSE06-D3": -1.02, "ωB97M-V": -1.01}], "agreement": {"margin": 0.05, "all methods": {"on_each_member's_sign": {"agree": 6, "disagree": 0}, "on_each_pair's_order": {"agree": 11, "disagree": 2, "too_close_to_tell": 2}}, "rev-vdW-DF2 against r²SCAN+rVV10": {"on_each_member's_sign": {"agree": 6, "disagree": 0}, "on_each_pair's_order": {"agree": 14, "disagree": 1}, "mean_difference": 0.193, "mean_absolute_difference_as_percent_of_the_mean_size": 22.4, "mean_absolute_difference_in_changes_between_members_as_percent_of_their_mean_size": 20.1}, "RPBE-D3 against r²SCAN+rVV10": {"on_each_member's_sign": {"agree": 6, "disagree": 0}, "on_each_pair's_order": {"agree": 13, "disagree": 1, "too_close_to_tell": 1}, "mean_difference": 0.353, "mean_absolute_difference_as_percent_of_the_mean_size": 40.9, "mean_absolute_difference_in_changes_between_members_as_percent_of_their_mean_size": 48.2}, "HSE06-D3 against r²SCAN+rVV10": {"on_each_member's_sign": {"agree": 6, "disagree": 0}, "on_each_pair's_order": {"agree": 13, "disagree": 0, "too_close_to_tell": 2}, "mean_difference": 0.137, "mean_absolute_difference_as_percent_of_the_mean_size": 16.2, "mean_absolute_difference_in_changes_between_members_as_percent_of_their_mean_size": 32.2}, "ωB97M-V against r²SCAN+rVV10": {"on_each_member's_sign": {"agree": 6, "disagree": 0}, "on_each_pair's_order": {"agree": 14, "disagree": 1}, "mean_difference": 0.13, "mean_absolute_difference_as_percent_of_the_mean_size": 15.4, "mean_absolute_difference_in_changes_between_members_as_percent_of_their_mean_size": 36.3}}}]}